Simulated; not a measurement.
{"formula": "Ba2Pd4Si3", "space_group": "Cmce", "property": "orbital make-up of the electronic states", "method": {"name": "r²SCAN, with Löwdin's projections of the states", "program": "our DFT code", "known_error": "In our tests on 61 crystals, our DFT code and VASP agreed within 0.05 eV on a centre and 1 point on a share nine times in ten, but another choice of orbitals often changes a share by 10 to 60% of itself, and typically moves a centre by 0.1 eV, or by 0.3 for an early metal's d and 0.7 for a metal's p."}, "notes": ["Our DFT code projects the states on free atoms' orbitals, made orthogonal by Löwdin's method, and our own script averages over energy, so counts and shares are approximate.", "A shell's centre is the mean energy of the middle 80% of its filled states, over all its element's atoms, and its marks are the means around their 10% and 90% points. Its count includes its share of the bonds, so a formally empty shell has one too.", "Energies are from the Fermi level, and states are counted down to −12 eV, or −17 for Ba 5p and Si 3p. A shell may have gaps between its marks, so its centre is a mean and needn't be a level. Weight in a distant band can pull a mark far out, and the centre too.", "Densities of states are of both spins, and are converged to about 5%, except beside narrow peaks and in dips. Those at the Fermi level are averaged over about 0.1 eV, so beside a steep edge they take in its tail.", "The rest of the states lies in shells that aren't named, such as most elements' outer s, or in no orbital, as between the atoms. Most metals' empty p shells aren't projected on, so their neighbours' counts and shares take in part of that weight.", "The empty d shell of Ba is projected on for the shares, and not for the counts.", "The d shell of Ba is wide enough to take in part of the neighbours' states, so its weight at the Fermi level can be too high.", "These states are calculated without spin–orbit coupling, which would split Ba 5p."], "caution": "The crystal's structure or ground state is in some doubt; see the notes after the results.", "structure": {"cell": {"a": 5.552, "b": 16.995, "c": 7.687}, "sites": [["Ba", "8f", 0, 0.1057, 0.3962], ["Pd", "8e", 0.25, 0.4286, 0.25], ["Pd", "8f", 0, 0.2145, 0.0203], ["Si", "4a", 0, 0, 0], ["Si", "8e", 0.25, 0.2824, 0.25]], "relaxed_in": "r²SCAN", "starting_structure": "a guess, made by putting other elements into a known structure and scaling its cell"}, "values": {"filled_shells": {"Ba 5p": {"electrons_per_atom": 5.9, "centre_eV": -13.54, "lower_mark_eV": -14.1, "upper_mark_eV": -11.9}, "Pd 4d": {"electrons_per_atom": 9.4, "centre_eV": -3.47, "lower_mark_eV": -5.0, "upper_mark_eV": -2.1}, "Si 3p": {"electrons_per_atom": 3.1, "centre_eV": -3.1, "lower_mark_eV": -6.5, "upper_mark_eV": -0.5}}, "states_at_the_fermi_level_per_eV_per_atom": 0.45, "mean_states_per_eV_per_atom_in_ranges_from_the_fermi_level": {"−1.5 to 0 eV": 0.47, "−0.3 to 0 eV": 0.45, "0 to 0.3 eV": 0.43, "0 to 1.5 eV": 0.43}, "shares_at_the_fermi_level_percent": {"Si 3p": 40, "Pd 4d": 26, "Ba 5d": 21, "the rest": 14}, "states_at_the_fermi_level_per_eV_per_atom_of_its_element": {"Ba 5d": 0.41, "Pd 4d": 0.26, "Si 3p": 0.53}}, "ground_state": {"method": "r²SCAN", "program": "our DFT code", "energy_above_hull_meV_per_atom": 213, "magnetic_order": "none"}, "notes_on_the_results": {"notes": ["Within 1.5 eV of the Fermi level the density of states, per eV and atom and averaged over about 0.1 eV, is highest (0.55) at −1.25 eV. Within 1.5 eV of the Fermi level it is lowest (0.37) at +0.80 eV.", "The remaining notes are on the crystal's structure and ground state.", "The crystal's relaxation moved far from the starting structure."]}, "run_times": {"this_property": ["Our DFT code, r²SCAN single point with density of states, 2 runs (18 atoms, 245 k-points, 1,521-point k-mesh for the density of states): 83 to 86 s each on 16 vCPUs (AMD EPYC).", "Of these, the runs added for the analysis of the shells (methods run: r²SCAN) used 23 vCPU-minutes.", "Of these, the runs added for the analysis of the Fermi level (methods run: r²SCAN) used 22 vCPU-minutes.", "A calculation may also rest on runs that weren't added for it."]}}